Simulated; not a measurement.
{"material": "P-31m Ta₂N(0001) on R3m InSe(0001)", "family": "metals on semiconductors and insulators", "design": {"substrate": "InSe R3m", "film": "Ta2N", "fit": 1}, "method": "One abrupt interface between two stoichiometric slabs in vacuum, at 0 K, with the film strained to the substrate. Indices are on the axes of each space group's standard setting. Each crystal was relaxed beforehand in r²SCAN+rVV10 in VASP. The learned potential PET-MAD ranked its faces and endings, and with D3 chose the arrangement, and but for magnetic metals and some other magnets set the film's thinning and inner displacements and each slab's far face, which DFT holds as they are. r²SCAN+rVV10 in our DFT code (PAW, 480 eV, dipole correction) relaxed up to 6 Å on each side of the interface, and the same atoms of each slab alone, for up to three pairs of endings. The values are those of the pair with the highest work of separation less the cost of its two cuts, which is the potential's less what the bare slabs gain in DFT. Band edges are those of the unstrained bulk crystals in HSE06, plus any spin–orbit shift from r²SCAN in VASP, lined up by the atoms' potentials in each slab's middle, and followed to the interface along any field there.", "check_against_measurements": {"summary": "The barriers were compared with published measurements on 249 pairs, whatever face was measured and with a pair's two barriers related by its measured gap, and were 0.45 eV off for electrons and 0.53 for holes (root mean square), with the largest misses on wide gaps. Their differences between two substrates under one metal beat predicting none, though for electrons only narrowly without the gaps of over 5 eV, but those between two metals on one substrate didn't: they were 0.44 eV off against 0.38, though 70% of those measured at 0.2 eV or more had the right sign. The works were compared with those of 62 pairs, mostly from liquid drops on ceramics or glass and then raised by 28% (the median by which the solid metals' calculated surface energies exceed their liquids' measured surface tensions), and were 0.76 J/m² too high on average, most of all on nitrides, SiC and diamond, and their differences were worse than predicting none (1.04 against 0.54 J/m²). The dipole is unchecked. Where two metals' barriers were calculated to differ by 0.65 eV or more, the measured difference was typically a third of that, so a ranking of metals is the calculation's, and may not hold in real contacts. The 25 electron barriers that were calculated at 0.6 eV or less, with 1.5 eV or more for holes, were 0.5 eV too low on average. About a fifth of the library was added after this comparison: most of its magnets, ordered alloys and semimetals, every crystal of over 24 atoms, and those with Pr, Nd or a noble gas. Eleven electron barriers with those metals, seven of them Cr's, were then 0.77 eV off, or 0.43 without Cr on BN, which was 2.2 eV too low. Three more were stopped unfinished.", "properties": {"electron barrier": {"bar": "missed, with an error in a change of substrate of 0.63 eV, against a bar of 0.40 and 1.31 for predicting no change", "least_change_taken_as_resolved": "0.65 eV"}, "hole barrier": {"bar": "missed, with an error in a change of substrate of 0.80 eV, against a bar of 0.40 and 1.71 for predicting no change", "least_change_taken_as_resolved": "0.8 eV"}}, "failed": {"a barrier's change between two metals on one substrate": "an error of 0.44 eV, against a bar of 0.40 and 0.38 for predicting no change", "work of separation": "an error in a change of 1.04 J/m², against a bar of 0.45 and 0.54 for predicting no change"}}, "known_limit": "Against measurements of liquid metals on crystals with a gap, this method's works of separation did worse than predicting no change. They are those of ideal, clean faces, and can be many times the measured ones, above all on diamond, SiC and nitrides. Our DFT code often warns that a k-mesh, which is shifted off Γ, lacks the crystal's symmetry. For 107 bulk crystals with that warning, the HSE06 gaps were within 0.1 eV of VASP's. Its effect on the slabs is untested.", "warnings": ["Nothing tests how far the two crystals would react in time, or whether this interface could be grown. Other faces, endings or oxygen contents can give very different values."], "caution": "Some of these results are doubtful; see the notes after them.", "substrate": {"formula": "InSe", "space_group": "R3m", "lattice_lengths_A": [4.022, 4.022, 25.297], "face": "(0001)", "cells_in_the_ending": 1, "outer_planes_before_relaxing": "Se, In at 1.3 Å", "on_the_relaxed_bare_face": "each element's outermost atom lies at a depth of 0.0 Å for Se and 1.3 Å for In", "hse06_gap_eV": 1.12, "r2scan_rvv10_gap_without_spin_orbit_coupling_eV": 0.8, "spin_orbit_coupling_included": true, "bare_ionisation_energy_eV": 5.68, "bare_electron_affinity_eV": 4.55}, "film": {"formula": "Ta2N", "space_group": "P-31m", "lattice_lengths_A": [5.279, 5.279, 4.923], "face": "(0001)", "cells_in_the_ending": 1, "outer_planes_before_relaxing": "Ta₃, N at 1.2 Å, Ta₃ at 2.4 Å", "on_the_relaxed_bare_face": "each element's outermost atom lies at a depth of 0.0 Å for Ta and 1.1 Å for N", "note": "The lattice lengths are the unstrained crystal's, and the bare levels the strained film's.", "bare_work_function_eV": 4.89}, "fit": "4 cells of Ta₂N(0001) on 7 of InSe(0001), with [2-1-10] along [41-50], in 98.1 Å² and 192 atoms; the film is strained by +0.8% and +0.8% in the plane and −0.8% along its normal", "values": {"electron_barrier_eV": 0.62, "hole_barrier_eV": 0.5, "work_of_separation_J_per_m2": 2.14, "shortest_distance_across_A": 2.53, "interface_dipole_eV": -0.28}, "standard_errors": {}, "definitions": {"electron_barrier_eV": "The substrate's conduction edge less the Fermi level.", "hole_barrier_eV": "The Fermi level less the substrate's valence edge.", "work_of_separation_J_per_m2": "The energy to part the interface into two relaxed slabs, with the film still strained.", "shortest_distance_across_A": "The shortest distance between an atom of the substrate and one of the film.", "interface_dipole_eV": "How far joining raises the film's levels against the substrate's, from where a common vacuum level puts them."}, "search": ["the learned potential PET-MAD, with D3's dispersion, relaxed 64 placings of 3 pairs of endings, and has a work of separation of 2.42 J/m² for this one", "InSe ends, before relaxing and in one cell of its face, in Se, In at 1.3 Å", "Ta₂N ends, before relaxing and in one cell of its face, in Ta₃, N at 1.2 Å, Ta₃ at 2.4 Å"], "other_endings": ["in the same DFT with Ta₂N ending in N, Ta₃ at 1.2 Å, N at 2.5 Å (the cut goes through a plane of N₂, and leaves it partly filled, with N), which ranks 0.55 J/m² behind: electron barrier 0.68 eV, hole barrier 0.45 eV, dipole −0.40 eV and work of separation 1.38 J/m², with a bare work function of 4.83 eV for Ta₂N and N–In nearest across (its joined cell's furthest atom, of Se, moved 2.54 Å; less sure, for a rearranged joined cell)"], "bonding": "shortest distance across 2.53 Å (Ta–Se, the film's atom first); contacts within 1.17 times their covalent radii and 0.7 Å of both atoms' shortest: Ta–Se 21.4 per nm² at 2.53–2.73 Å, Ta–In 4.1 per nm² at 2.93–3.15 Å", "structure": {"cell_A": [[-2.011, 10.449, 0.0], [-8.044, -6.966, 0.0], [0.0, 0.0, 51.2]], "symbols": "Se In In Se Se In In Se Se In In Se Se In In Se Se In In Se Se In In Se Se In In Se Se In In Se Se In In Se Se In In Se Se In In Se Se In In Se Se In In Se Se In In Se Se In In Se Se In In Se Se In In Se Se In In Se Se In In Se Se In In Se Se In In Se N N Ta Ta Ta N Ta Ta Ta N N Ta Ta Ta N Ta Ta Ta N N Ta Ta Ta N Ta Ta Ta N N Ta Ta Ta N Ta Ta Ta N N Ta Ta Ta N Ta Ta Ta N N Ta Ta Ta N Ta Ta Ta N N Ta Ta Ta N Ta Ta Ta N N Ta Ta Ta N Ta Ta Ta N N Ta Ta Ta N Ta Ta Ta N N Ta Ta Ta N Ta Ta Ta N N Ta Ta Ta N Ta Ta Ta N N Ta Ta Ta N Ta Ta Ta", "substrate_atoms": 84, "positions_from_the_learned_potential_A": [[-4.02, 0.01, 6.84], [-6.03, -1.15, 8.11], [-6.03, -1.16, 10.9], [-4.02, 6.97, 12.17], [-6.03, -1.16, 15.28], [-4.02, -2.32, 16.55], [-4.02, -2.32, 19.34], [-6.03, -1.16, 20.61], [-4.02, -2.32, 23.71], [-6.03, -3.43, 25.02], [-8.04, -0.54, 28.52], [-4.83, 6.77, 29.39], [-6.03, 3.49, 6.84], [-8.04, 2.33, 8.11], [-8.04, 2.32, 10.9], [-4.02, 0.0, 12.17], [-8.04, 2.32, 15.28], [-6.03, 1.16, 16.55], [-6.03, 1.16, 19.34], [-8.04, 2.32, 20.61], [-6.03, 1.16, 23.71], [-8.06, 0.0, 25.14], [-7.14, -5.69, 28.84], [-5.1, 0.17, 29.34], [-2.01, 3.49, 6.84], [-4.02, 2.33, 8.11], [-4.02, 2.32, 10.9], [-0.0, 0.0, 12.17], [-4.02, 2.32, 15.28], [-2.01, 1.16, 16.55], [-2.01, 1.16, 19.34], [-4.02, 2.32, 20.61], [-2.01, 1.16, 23.71], [-3.99, -0.04, 25.01], [-4.04, 1.83, 27.25], [-2.05, 0.76, 29.33], [-4.02, 6.97, 6.84], [-6.03, 5.81, 8.11], [-6.03, 5.81, 10.9], [-2.01, 3.48, 12.17], [-6.03, 5.81, 15.28], [-4.02, 4.64, 16.55], [-4.02, 4.64, 19.34], [-6.03, 5.81, 20.61], [-4.02, 4.64, 23.71], [-6.03, 3.45, 24.94], [-7.08, 5.18, 27.01], [-2.46, 4.2, 29.46], [-6.03, -3.48, 6.84], [-8.04, -4.64, 8.11], [-8.04, -4.64, 10.9], [-6.03, 3.48, 12.17], [-8.04, -4.64, 15.28], [-8.04, 4.64, 16.55], [-8.04, 4.64, 19.34], [-8.04, -4.64, 20.61], [-8.04, 4.64, 23.71], [-8.03, -6.94, 25.09], [-8.27, -3.34, 27.26], [-6.04, 3.47, 29.41], [-8.04, 0.01, 6.84], [-2.01, 5.81, 8.11], [-2.01, 5.81, 10.9], [-6.03, -3.48, 12.17], [-2.01, 5.81, 15.28], [-8.04, -2.32, 16.55], [-8.04, -2.32, 19.34], [-2.01, 5.81, 20.61], [-8.04, -2.32, 23.71], [-2.03, 3.45, 24.96], [-4.02, 4.93, 27.09], [-6.13, -2.9, 29.42], [-8.04, -6.96, 6.84], [-2.01, -1.15, 8.11], [-2.01, -1.16, 10.9], [-8.04, 0.0, 12.17], [-2.01, -1.16, 15.28], [-2.01, 8.13, 16.55], [-2.01, 8.13, 19.34], [-2.01, -1.16, 20.61], [-2.01, 8.13, 23.71], [-4.01, 7.02, 25.03], [-1.8, -1.18, 27.1], [-1.94, 8.63, 29.35], [-2.75, 4.21, 44.36], [-4.76, 6.53, 44.36], [-3.05, -2.19, 43.44], [-6.11, 5.41, 43.44], [-3.12, 5.92, 43.44], [-5.77, 3.63, 42.22], [-3.42, 7.69, 41.04], [-4.43, -3.35, 41.05], [-4.43, 4.79, 41.04], [-2.75, 4.21, 39.82], [-4.77, 6.53, 39.82], [-3.09, -2.18, 38.58], [-6.1, 5.37, 38.58], [-3.09, 5.95, 38.57], [-5.77, 3.62, 37.37], [-3.42, 7.69, 36.17], [-4.43, -3.34, 36.16], [-4.43, 4.79, 36.17], [-2.75, 4.21, 34.94], [-4.76, 6.54, 34.93], [-3.11, -2.17, 33.68], [-6.09, 5.37, 33.7], [-3.08, 5.97, 33.71], [-5.73, 3.65, 32.51], [-3.41, 7.71, 31.31], [-4.46, -3.36, 31.33], [-4.48, 4.78, 31.14], [-1.75, -1.01, 44.36], [-3.76, 1.3, 44.36], [-4.05, 3.03, 43.44], [-5.11, 0.19, 43.44], [-2.11, 0.7, 43.44], [-4.76, -1.6, 42.22], [-2.42, 2.46, 41.04], [-5.43, 1.88, 41.05], [-3.42, -0.44, 41.04], [-1.75, -1.02, 39.82], [-3.76, 1.3, 39.82], [-4.09, 3.04, 38.58], [-5.1, 0.14, 38.58], [-2.09, 0.72, 38.57], [-4.76, -1.6, 37.37], [-2.43, 2.46, 36.17], [-5.43, 1.89, 36.16], [-3.43, -0.44, 36.16], [-1.75, -1.03, 34.93], [-3.77, 1.3, 34.91], [-4.09, 3.06, 33.69], [-5.12, 0.12, 33.65], [-2.09, 0.7, 33.69], [-4.79, -1.6, 32.48], [-2.43, 2.42, 31.32], [-5.41, 1.84, 31.31], [-3.38, -0.44, 31.23], [-6.78, 0.73, 44.36], [-8.78, 3.04, 44.36], [-7.07, -5.68, 43.44], [-2.09, 8.9, 43.44], [-7.14, 2.44, 43.44], [-1.74, 7.11, 42.22], [-7.45, 4.2, 41.04], [-0.41, 0.14, 41.05], [-8.45, 1.3, 41.04], [-6.77, 0.72, 39.82], [-8.79, 3.05, 39.82], [-7.11, -5.66, 38.58], [-2.08, 8.85, 38.58], [-7.11, 2.46, 38.57], [-1.75, 7.11, 37.37], [-7.44, 4.21, 36.17], [-0.41, 0.14, 36.17], [-8.45, 1.3, 36.17], [-6.76, 0.73, 34.94], [-8.78, 3.04, 34.95], [-7.14, -5.68, 33.73], [-2.07, 8.83, 33.72], [-7.08, 2.49, 33.72], [-1.73, 7.12, 32.51], [-7.52, 4.2, 31.4], [-0.31, 0.11, 31.23], [-8.36, 1.24, 31.32], [-5.77, -4.5, 44.36], [-7.78, -2.18, 44.36], [-8.07, -0.45, 43.44], [-1.09, 3.67, 43.44], [-6.14, -2.78, 43.44], [-0.74, 1.89, 42.22], [-6.44, -1.02, 41.04], [-1.41, 5.36, 41.05], [-7.44, -3.92, 41.04], [-5.77, -4.5, 39.82], [-7.78, -2.18, 39.82], [-8.12, -0.44, 38.58], [-1.08, 3.63, 38.58], [-6.11, -2.76, 38.57], [-0.74, 1.88, 37.37], [-6.44, -1.02, 36.17], [-1.42, 5.36, 36.17], [-7.44, -3.93, 36.17], [-5.78, -4.5, 34.92], [-7.78, -2.19, 34.95], [-8.15, -0.42, 33.77], [-1.09, 3.61, 33.71], [-6.14, -2.76, 33.68], [-0.76, 1.85, 32.53], [-6.51, -1.01, 31.19], [-1.33, 5.33, 31.42], [-7.41, -3.95, 31.37]], "relaxed_positions_A": [[-4.02, 0.01, 6.84], [-6.03, -1.15, 8.11], [-6.03, -1.16, 10.9], [-4.02, 6.97, 12.17], [-6.03, -1.16, 15.28], [-4.02, -2.32, 16.55], [-4.02, -2.32, 19.34], [-6.03, -1.16, 20.61], [-4.02, -2.32, 23.71], [-6.05, -3.42, 24.96], [-8.08, -0.61, 28.59], [-4.81, 6.77, 29.45], [-6.03, 3.49, 6.84], [-8.04, 2.33, 8.11], [-8.04, 2.32, 10.9], [-4.02, 0.0, 12.17], [-8.04, 2.32, 15.28], [-6.03, 1.16, 16.55], [-6.03, 1.16, 19.34], [-8.04, 2.32, 20.61], [-6.03, 1.16, 23.71], [-8.07, 0.01, 25.2], [-7.05, -5.83, 28.94], [-5.01, 0.15, 29.4], [-2.01, 3.49, 6.84], [-4.02, 2.33, 8.11], [-4.02, 2.32, 10.9], [0.0, 0.0, 12.17], [-4.02, 2.32, 15.28], [-2.01, 1.16, 16.55], [-2.01, 1.16, 19.34], [-4.02, 2.32, 20.61], [-2.01, 1.16, 23.71], [-4.0, -0.02, 24.99], [-4.19, 1.94, 27.21], [-1.91, 0.82, 29.39], [-4.02, 6.97, 6.84], [-6.03, 5.81, 8.11], [-6.03, 5.81, 10.9], [-2.01, 3.48, 12.17], [-6.03, 5.81, 15.28], [-4.02, 4.64, 16.55], [-4.02, 4.64, 19.34], [-6.03, 5.81, 20.61], [-4.02, 4.64, 23.71], [-6.03, 3.45, 24.98], [-7.1, 5.33, 27.04], [-2.43, 4.16, 29.53], [-6.03, -3.48, 6.84], [-8.04, -4.64, 8.11], [-8.04, -4.64, 10.9], [-6.03, 3.48, 12.17], [-8.04, -4.64, 15.28], [-8.04, 4.64, 16.55], [-8.04, 4.64, 19.34], [-8.04, -4.64, 20.61], [-8.04, 4.64, 23.71], [-8.03, -6.94, 25.09], [-8.23, -3.42, 27.22], [-6.04, 3.45, 29.48], [-8.04, 0.01, 6.84], [-2.01, 5.81, 8.11], [-2.01, 5.81, 10.9], [-6.03, -3.48, 12.17], [-2.01, 5.81, 15.28], [-8.04, -2.32, 16.55], [-8.04, -2.32, 19.34], [-2.01, 5.81, 20.61], [-8.04, -2.32, 23.71], [-2.04, 3.45, 24.99], [-3.97, 5.02, 27.17], [-6.13, -2.96, 29.41], [-8.04, -6.96, 6.84], [-2.01, -1.15, 8.11], [-2.01, -1.16, 10.9], [-8.04, 0.0, 12.17], [-2.01, -1.16, 15.28], [-2.01, 8.13, 16.55], [-2.01, 8.13, 19.34], [-2.01, -1.16, 20.61], [-2.01, 8.13, 23.71], [-4.0, 7.01, 24.98], [-1.84, -1.17, 27.06], [-1.88, 8.58, 29.43], [-2.73, 4.2, 44.44], [-4.73, 6.51, 44.44], [-3.02, -2.21, 43.51], [-6.09, 5.4, 43.51], [-3.09, 5.91, 43.51], [-5.74, 3.61, 42.3], [-3.4, 7.67, 41.11], [-4.4, -3.36, 41.12], [-4.4, 4.77, 41.12], [-2.73, 4.19, 39.89], [-4.74, 6.51, 39.89], [-3.06, -2.19, 38.65], [-6.08, 5.35, 38.65], [-3.06, 5.93, 38.65], [-5.74, 3.61, 37.44], [-3.4, 7.68, 36.24], [-4.4, -3.35, 36.23], [-4.41, 4.78, 36.24], [-2.73, 4.19, 35.01], [-4.74, 6.53, 34.99], [-3.07, -2.18, 33.74], [-6.08, 5.37, 33.75], [-3.06, 5.93, 33.77], [-5.72, 3.63, 32.59], [-3.4, 7.67, 31.4], [-4.46, -3.38, 31.37], [-4.44, 4.78, 31.23], [-1.72, -1.03, 44.44], [-3.73, 1.29, 44.44], [-4.02, 3.02, 43.51], [-5.08, 0.18, 43.51], [-2.09, 0.69, 43.51], [-4.73, -1.61, 42.3], [-2.39, 2.45, 41.11], [-5.41, 1.86, 41.12], [-3.39, -0.45, 41.12], [-1.72, -1.03, 39.89], [-3.73, 1.29, 39.89], [-4.07, 3.03, 38.65], [-5.07, 0.13, 38.65], [-2.06, 0.71, 38.65], [-4.74, -1.61, 37.44], [-2.4, 2.45, 36.24], [-5.4, 1.88, 36.23], [-3.41, -0.45, 36.23], [-1.73, -1.04, 35.0], [-3.74, 1.28, 34.98], [-4.06, 3.05, 33.76], [-5.09, 0.13, 33.7], [-2.06, 0.7, 33.76], [-4.74, -1.61, 32.52], [-2.45, 2.38, 31.42], [-5.35, 1.84, 31.4], [-3.3, -0.43, 31.29], [-6.75, 0.71, 44.44], [-8.76, 3.03, 44.44], [-7.04, -5.69, 43.51], [-2.06, 8.88, 43.51], [-7.11, 2.43, 43.51], [-1.72, 7.1, 42.3], [-7.42, 4.19, 41.11], [-0.38, 0.12, 41.12], [-8.42, 1.29, 41.12], [-6.75, 0.71, 39.89], [-8.76, 3.03, 39.89], [-7.08, -5.68, 38.65], [-2.06, 8.84, 38.65], [-7.09, 2.45, 38.65], [-1.72, 7.09, 37.44], [-7.42, 4.19, 36.25], [-0.39, 0.13, 36.24], [-8.42, 1.29, 36.25], [-6.74, 0.71, 35.0], [-8.76, 3.02, 35.02], [-7.11, -5.69, 33.81], [-2.05, 8.82, 33.78], [-7.07, 2.46, 33.78], [-1.7, 7.08, 32.58], [-7.47, 4.23, 31.5], [-0.27, 0.02, 31.35], [-8.28, 1.19, 31.44], [-5.74, -4.51, 44.44], [-7.75, -2.2, 44.44], [-8.05, -0.47, 43.51], [-1.06, 3.66, 43.51], [-6.11, -2.8, 43.51], [-0.71, 1.87, 42.3], [-6.41, -1.04, 41.11], [-1.38, 5.35, 41.12], [-7.41, -3.94, 41.12], [-5.74, -4.51, 39.89], [-7.75, -2.19, 39.89], [-8.09, -0.45, 38.65], [-1.05, 3.61, 38.65], [-6.08, -2.78, 38.65], [-0.71, 1.87, 37.44], [-6.4, -1.03, 36.25], [-1.39, 5.35, 36.25], [-7.42, -3.93, 36.25], [-5.75, -4.5, 34.99], [-7.75, -2.21, 35.02], [-8.1, -0.46, 33.83], [-1.05, 3.59, 33.8], [-6.11, -2.77, 33.73], [-0.72, 1.84, 32.57], [-6.49, -1.02, 31.21], [-1.28, 5.27, 31.5], [-7.37, -3.95, 31.45]], "largest_force_eV_per_A": 0.065}, "notes_on_the_results": {"warnings": ["The joined cell has rearranged, moving an atom of In in InSe by 2.6 Å, and another search could end elsewhere.", "The crystals have begun to react or mix, and the values include that. These atoms have lost at least half of their shortest bonds to their own crystal, and are bonded to the other: 1 Se of InSe (from In to Ta)."]}, "run_times": ["structure search with the learned potential PET-MAD and D3 (192 atoms): 469 s on 16 vCPUs (AMD EPYC).", "r²SCAN+rVV10 potentials and edges of a bulk crystal in our DFT code (4 atoms): 8 s on 16 vCPUs (Intel Xeon).", "HSE06 band edges of a bulk crystal in our DFT code (4 atoms): 13 s on 16 vCPUs (AMD EPYC).", "r²SCAN+rVV10 relaxation of a slab in our DFT code, 5 runs (84 to 192 atoms): 125 to 1,058 s each on 16 vCPUs (Intel Xeon).", "r²SCAN+rVV10 single point of a slab in our DFT code, 2 runs (192 atoms): 274 to 539 s each on 60 vCPUs (AMD EPYC).", "r²SCAN+rVV10 single point of a slab in our DFT code, 3 runs (84 to 108 atoms): 175 to 352 s each on 16 vCPUs (Intel Xeon)."]}